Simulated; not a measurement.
{"series": "The (10-10) films of Ru (hcp) with both faces ending in Ru that, as cut, lies 0.78 Å above the next layer, with Cl on the upper face", "what_changes": "the thickness", "about": "These values are gathered from the members' own records, and the series may have further members that aren't given here. A pair of members is compared in the methods that have both. The methods disagree on it if two put it in opposite orders, each by more than any stated margin, and it's otherwise too close to tell if one is within that margin. Signs are counted likewise. A percentage is null where the mean size is within the margin. Agreement between methods doesn't show that they're right.", "quantities": [{"quantity": "the ballistic conductance per area along [1-210], in 1/(fΩ m²)", "methods_and_checks": ["Plane-wave DFT in VASP, for perfect, free-standing cuts through the crystal, relaxed in r²SCAN, and scaled to each other method's lattice. The cover has one atom in each repeat of the bare film, or 8.7 per nm². It's perfectly ordered, so it changes the bands but scatters nothing. Its atoms lie 2.7 Å apart, in rows that are 4.3 Å apart and run at 0° to [1-210] and 90° to [0001]. Sizes are nominal. The ballistic conductance counts the open channels at 300 K, and isn't a resistivity. It hasn't been checked against measurements."], "members": [{"member": "0.70 nm, of Ru6Cl", "note": "It has moments in r²SCAN, unlike the bulk in these runs. r²SCAN tends to overestimate a metal's moments, so they may be too large or spurious. The methods differ by over half on the largest moment, which is part of their spread. Cl atoms this close in their rows probably repel one another, so they bind more weakly than in a sparser cover, and their overlap may be much of the change in conductance.", "r²SCAN": 1.37, "PBEsol": 1.42, "RPBE": 1.37}, {"member": "1.17 nm, of Ru10Cl", "note": "It has moments in r²SCAN, unlike the bulk in these runs. r²SCAN tends to overestimate a metal's moments, so they may be too large or spurious. The methods differ by over half on the largest moment, which is part of their spread. Cl atoms this close in their rows probably repel one another, so they bind more weakly than in a sparser cover, and their overlap may be much of the change in conductance.", "r²SCAN": 1.23, "PBEsol": 1.24, "RPBE": 1.19}], "agreement": {"margin": 0.04, "all methods": {"on_each_member's_sign": {"agree": 2, "disagree": 0}, "on_each_pair's_order": {"agree": 1, "disagree": 0}}, "PBEsol against r²SCAN": {"on_each_member's_sign": {"agree": 2, "disagree": 0}, "on_each_pair's_order": {"agree": 1, "disagree": 0}, "mean_difference": 0.03, "mean_absolute_difference_as_percent_of_the_mean_size": 2.3, "mean_absolute_difference_in_changes_between_members_as_percent_of_their_mean_size": 28.6}, "RPBE against r²SCAN": {"on_each_member's_sign": {"agree": 2, "disagree": 0}, "on_each_pair's_order": {"agree": 1, "disagree": 0}, "mean_difference": -0.02, "mean_absolute_difference_as_percent_of_the_mean_size": 1.5, "mean_absolute_difference_in_changes_between_members_as_percent_of_their_mean_size": 28.6}}}, {"quantity": "the ballistic conductance per area along [0001], in 1/(fΩ m²)", "methods_and_checks": ["Plane-wave DFT in VASP, for perfect, free-standing cuts through the crystal, relaxed in r²SCAN, and scaled to each other method's lattice. The cover has one atom in each repeat of the bare film, or 8.7 per nm². It's perfectly ordered, so it changes the bands but scatters nothing. Its atoms lie 2.7 Å apart, in rows that are 4.3 Å apart and run at 0° to [1-210] and 90° to [0001]. Sizes are nominal. The ballistic conductance counts the open channels at 300 K, and isn't a resistivity. It hasn't been checked against measurements."], "members": [{"member": "0.70 nm, of Ru6Cl", "note": "It has moments in r²SCAN, unlike the bulk in these runs. r²SCAN tends to overestimate a metal's moments, so they may be too large or spurious. The methods differ by over half on the largest moment, which is part of their spread. Cl atoms this close in their rows probably repel one another, so they bind more weakly than in a sparser cover, and their overlap may be much of the change in conductance.", "r²SCAN": 0.906, "PBEsol": 0.993, "RPBE": 0.992}, {"member": "1.17 nm, of Ru10Cl", "note": "It has moments in r²SCAN, unlike the bulk in these runs. r²SCAN tends to overestimate a metal's moments, so they may be too large or spurious. The methods differ by over half on the largest moment, which is part of their spread. Cl atoms this close in their rows probably repel one another, so they bind more weakly than in a sparser cover, and their overlap may be much of the change in conductance.", "r²SCAN": 0.868, "PBEsol": 0.93, "RPBE": 0.915}], "agreement": {"margin": 0.05, "all methods": {"on_each_member's_sign": {"agree": 2, "disagree": 0}, "on_each_pair's_order": {"agree": 0, "disagree": 0, "too_close_to_tell": 1}}, "PBEsol against r²SCAN": {"on_each_member's_sign": {"agree": 2, "disagree": 0}, "on_each_pair's_order": {"agree": 0, "disagree": 0, "too_close_to_tell": 1}, "mean_difference": 0.0745, "mean_absolute_difference_as_percent_of_the_mean_size": 8.4, "mean_absolute_difference_in_changes_between_members_as_percent_of_their_mean_size": null}, "RPBE against r²SCAN": {"on_each_member's_sign": {"agree": 2, "disagree": 0}, "on_each_pair's_order": {"agree": 0, "disagree": 0, "too_close_to_tell": 1}, "mean_difference": 0.0665, "mean_absolute_difference_as_percent_of_the_mean_size": 7.5, "mean_absolute_difference_in_changes_between_members_as_percent_of_their_mean_size": null}}}, {"quantity": "the adsorption energy over half a molecule, in eV", "methods_and_checks": ["Plane-wave DFT in VASP, for perfect, free-standing cuts through the crystal, relaxed in r²SCAN, and scaled to each other method's lattice. The cover has one atom in each repeat of the bare film, or 8.7 per nm². It's perfectly ordered, so it changes the bands but scatters nothing. Its atoms lie 2.7 Å apart, in rows that are 4.3 Å apart and run at 0° to [1-210] and 90° to [0001]. Sizes are nominal. The ballistic conductance counts the open channels at 300 K, and isn't a resistivity. It hasn't been checked against measurements."], "members": [{"member": "0.70 nm, of Ru6Cl", "note": "It has moments in r²SCAN, unlike the bulk in these runs. r²SCAN tends to overestimate a metal's moments, so they may be too large or spurious. The methods differ by over half on the largest moment, which is part of their spread. Cl atoms this close in their rows probably repel one another, so they bind more weakly than in a sparser cover, and their overlap may be much of the change in conductance.", "r²SCAN": -1.69, "PBEsol": -1.72, "RPBE": -1.26}, {"member": "1.17 nm, of Ru10Cl", "note": "It has moments in r²SCAN, unlike the bulk in these runs. r²SCAN tends to overestimate a metal's moments, so they may be too large or spurious. The methods differ by over half on the largest moment, which is part of their spread. Cl atoms this close in their rows probably repel one another, so they bind more weakly than in a sparser cover, and their overlap may be much of the change in conductance.", "r²SCAN": -1.72, "PBEsol": -1.75, "RPBE": -1.29}], "agreement": {"margin": 0.03, "all methods": {"on_each_member's_sign": {"agree": 2, "disagree": 0}, "on_each_pair's_order": {"agree": 0, "disagree": 0, "too_close_to_tell": 1}}, "PBEsol against r²SCAN": {"on_each_member's_sign": {"agree": 2, "disagree": 0}, "on_each_pair's_order": {"agree": 0, "disagree": 0, "too_close_to_tell": 1}, "mean_difference": -0.03, "mean_absolute_difference_as_percent_of_the_mean_size": 1.8, "mean_absolute_difference_in_changes_between_members_as_percent_of_their_mean_size": 0.0}, "RPBE against r²SCAN": {"on_each_member's_sign": {"agree": 2, "disagree": 0}, "on_each_pair's_order": {"agree": 0, "disagree": 0, "too_close_to_tell": 1}, "mean_difference": 0.43, "mean_absolute_difference_as_percent_of_the_mean_size": 25.2, "mean_absolute_difference_in_changes_between_members_as_percent_of_their_mean_size": 0.0}}}]}